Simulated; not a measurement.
{"material": "amorphous Al₄₇Si₃₈Sr₁₅ oxynitride with 37% N", "family": "silicate, aluminate and oxynitride glasses", "design": {"Al": 47, "Mg": 0, "Sr": 15, "La": 0, "Y": 0, "Sc": 0, "Ta": 0, "Ti": 0, "nitrogen": 37}, "nominal_atomic_percent": {"Al": 19.89, "Si": 16.08, "Sr": 6.35, "O": 36.34, "N": 21.34}, "method": "One small cell of this glass, which a learned potential quenched from the melt. r²SCAN in the DFT code relaxed the atoms without spin, in a cell whose volume the potential had set, and HSE06 was run on the result. A gap lies between a cell's highest filled and lowest empty levels at Γ, so tail and defect states count. The formation energy is from the elements' crystals and O₂ and N₂ molecules, with no correction. The quench is many orders of magnitude faster than any real melt's, and the glass has no hydrogen or pores, so a deposited film may be denser or lighter. This composition may crystallise, unmix or lose nitrogen when it is really melted.", "check_against_measurements": "None of these values has been checked against measurements.", "atoms_in_the_cell": {"Al": 15, "N": 17, "O": 28, "Si": 13, "Sr": 5}, "shows_crystalline_order": false, "formation_energy_ev_per_atom": -2.338, "r2scan_gap_ev": 3.489, "hse06_gap_ev": 4.372, "relaxation": {"converged": true, "steps": 8, "energy_change_ev": -0.087, "largest_force_left_ev_per_angstrom": 0.026}, "structure_from_the_learned_potential": {"cubic_cell_side_angstrom": 9.996, "positions_angstrom": {"Al": [[6.082, 8.854, 3.83], [5.582, 1.8, 6.534], [0.057, 8.452, 0.067], [9.618, 4.95, 4.003], [9.186, 5.932, 1.24], [2.994, 2.146, 9.666], [3.882, 1.329, 3.805], [4.394, 4.114, 1.856], [8.878, 3.371, 9.1], [5.75, 2.74, 9.26], [9.97, 0.978, 1.457], [5.083, 0.079, 0.998], [4.694, 7.087, 1.368], [0.909, 7.455, 4.969], [2.556, 9.056, 9.856]], "N": [[6.29, 1.22, 0.174], [8.287, 9.035, 9.713], [7.127, 3.933, 9.266], [6.236, 4.615, 1.951], [5.844, 7.274, 2.897], [3.936, 1.778, 5.597], [0.205, 5.841, 5.445], [0.696, 6.882, 0.901], [4.915, 3.152, 7.63], [9.495, 3.723, 7.275], [1.094, 8.929, 8.589], [1.109, 9.592, 1.268], [0.908, 4.884, 2.672], [3.397, 5.718, 1.831], [7.75, 6.451, 0.235], [1.858, 7.512, 3.376], [2.449, 4.324, 6.502]], "O": [[4.322, 3.223, 0.255], [5.182, 0.206, 2.912], [0.01, 8.952, 4.904], [9.322, 1.177, 5.89], [8.379, 5.818, 2.958], [3.574, 0.539, 0.058], [3.188, 7.603, 8.813], [1.077, 6.087, 7.951], [2.156, 7.805, 6.258], [8.303, 0.623, 1.83], [7.145, 2.542, 6.088], [9.506, 4.23, 0.582], [9.131, 1.663, 9.732], [8.025, 8.887, 6.551], [6.291, 5.232, 4.638], [5.261, 5.974, 9.929], [2.495, 2.073, 7.987], [4.217, 2.767, 2.923], [6.44, 7.67, 8.062], [2.547, 0.179, 3.583], [5.616, 8.284, 5.514], [0.305, 2.344, 2.404], [5.878, 0.249, 7.276], [7.491, 9.901, 4.26], [5.704, 8.464, 0.468], [1.819, 3.162, 0.47], [8.946, 3.432, 4.548], [3.418, 8.517, 1.482]], "Si": [[8.68, 9.727, 5.344], [1.815, 7.59, 7.867], [1.784, 6.28, 2.127], [6.634, 5.162, 0.341], [8.775, 2.744, 6.01], [0.738, 3.63, 1.569], [6.668, 5.796, 3.164], [3.384, 2.94, 6.821], [7.849, 0.612, 0.228], [6.415, 8.802, 6.858], [2.138, 8.992, 2.539], [7.041, 7.885, 9.634], [0.847, 4.906, 6.729]], "Sr": [[3.133, 5.17, 9.113], [6.839, 5.107, 6.991], [1.744, 0.363, 6.31], [7.04, 2.279, 3.119], [3.939, 6.307, 4.814]]}}, "structure_relaxed_by_dft": {"cubic_cell_side_angstrom": 9.996, "positions_angstrom": {"Al": [[6.081, 8.839, 3.839], [5.587, 1.816, 6.548], [0.063, 8.467, 0.049], [9.617, 4.953, 3.999], [9.206, 5.934, 1.24], [2.98, 2.125, 9.67], [3.875, 1.331, 3.801], [4.386, 4.099, 1.843], [8.879, 3.367, 9.105], [5.743, 2.74, 9.257], [9.976, 0.979, 1.487], [5.078, 0.069, 0.998], [4.703, 7.081, 1.368], [0.904, 7.468, 4.964], [2.559, 9.031, 9.846]], "N": [[6.287, 1.238, 0.213], [8.286, 9.053, 9.736], [7.13, 3.928, 9.251], [6.233, 4.61, 1.939], [5.823, 7.258, 2.913], [3.949, 1.769, 5.597], [0.2, 5.855, 5.436], [0.71, 6.886, 0.865], [4.918, 3.176, 7.623], [9.512, 3.724, 7.279], [1.107, 8.937, 8.577], [1.118, 9.6, 1.262], [0.901, 4.896, 2.667], [3.399, 5.714, 1.829], [7.752, 6.454, 0.245], [1.853, 7.511, 3.368], [2.45, 4.319, 6.487]], "O": [[4.306, 3.216, 0.241], [5.184, 0.198, 2.918], [0.008, 8.967, 4.891], [9.339, 1.189, 5.875], [8.373, 5.817, 2.962], [3.578, 0.521, 0.042], [3.176, 7.575, 8.797], [1.075, 6.087, 7.942], [2.147, 7.811, 6.251], [8.313, 0.623, 1.853], [7.164, 2.548, 6.14], [9.516, 4.23, 0.578], [9.104, 1.669, 9.759], [8.046, 8.904, 6.575], [6.272, 5.208, 4.632], [5.247, 5.95, 9.914], [2.506, 2.067, 7.979], [4.221, 2.771, 2.926], [6.457, 7.68, 8.066], [2.547, 0.183, 3.573], [5.645, 8.274, 5.531], [0.303, 2.352, 2.423], [5.889, 0.263, 7.279], [7.474, 9.909, 4.291], [5.707, 8.456, 0.467], [1.806, 3.147, 0.466], [8.93, 3.445, 4.558], [3.415, 8.504, 1.476]], "Si": [[8.681, 9.739, 5.353], [1.808, 7.588, 7.858], [1.78, 6.28, 2.111], [6.631, 5.162, 0.323], [8.779, 2.748, 6.016], [0.74, 3.628, 1.577], [6.657, 5.778, 3.165], [3.391, 2.939, 6.82], [7.842, 0.621, 0.264], [6.437, 8.817, 6.87], [2.14, 8.993, 2.536], [7.062, 7.893, 9.638], [0.848, 4.915, 6.717]], "Sr": [[3.111, 5.159, 9.112], [6.88, 5.145, 6.976], [1.743, 0.361, 6.338], [6.998, 2.295, 3.102], [3.908, 6.251, 4.749]]}}, "run_times": ["a learned potential's quench at 7 K/ps in LAMMPS, 4 melts to a run, 4 runs (399 to 402 atoms): 7,477 to 7,566 s each on 4 vCPUs (AMD EPYC).", "a learned potential's quench of 6 small cells in LAMMPS (78 atoms): 417 s on 4 vCPUs (AMD EPYC).", "r²SCAN relaxation, 6 runs (78 to 80 atoms): 15 to 51 s each on 16 vCPUs (AMD EPYC, Intel Xeon).", "r²SCAN single point, 6 runs (78 to 80 atoms): 6 to 12 s each on 16 vCPUs (AMD EPYC, Intel Xeon).", "HSE06 single point, 6 runs (78 to 80 atoms): 12 to 21 s each on 16 vCPUs (AMD EPYC, Intel Xeon)."]}